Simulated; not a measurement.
{"series": "Diffusion of Y along grain boundaries of Mo (bcc)", "what_changes": "the boundary", "about": "These values are gathered from the members' own records, and the series may have further members that aren't given here. A pair of members is compared in the methods that have both. The methods disagree on it if two put it in opposite orders, each by more than any stated margin, and it's otherwise too close to tell if one is within that margin. Signs are counted likewise. A percentage is null where the mean size is within the margin. Agreement between methods doesn't show that they're right.", "quantities": [{"quantity": "activation energy in the easiest direction, in eV", "methods_and_checks": ["r²SCAN forms and saddles in the DFT code, from a learned potential's search, with the other methods as single points on those structures, scaled to their own lattices. They're at 0 K, with one defect in a small periodic cell. Each activation energy counts from the lowest state in its own cell, so a boundary that binds the mover can have a higher one than the crystal and still carry more. H, B, C, N and O were made to travel only as interstitials. This sort missed its lab check, of activation energies in metals. Differences between guests in one metal were off by 0.41 eV, or 148% of their measured size. Differences between metals' self-diffusion were off by 0.50 eV, or 54% of their measured size. Most guests' measurements are of the triple product, which includes segregation, and were compared with the route's top over the guest in the perfect crystal. The median of three of our higher-energy boundaries stood for a polycrystal. Each was taken in its easiest direction, though a real polycrystal needs the harder ones too."], "members": [{"member": "Σ3 (112)[1-10] symmetric tilt boundary", "r²SCAN": 3.87, "PBEsol": 3.76, "RPBE": 3.5}, {"member": "Σ5 (310)[001] symmetric tilt boundary", "note": "For Y as an interstitial, or on a site beside an interstitial Mo atom, at the boundary: at its highest point along [001] the two sides have sheared by 0.5 Å, which one defect couldn't do to a wide boundary, so that barrier may depend on the cell's width.", "r²SCAN": 2.93, "PBEsol": 2.87, "RPBE": 2.85}, {"member": "Σ3 (111)[1-10] symmetric tilt boundary", "r²SCAN": 3.25, "PBEsol": 3.39, "RPBE": 3.06}, {"member": "Σ9 (114)[1-10] symmetric tilt boundary", "note": "For Y in place of Mo, with one Mo vacancy, at the boundary: at its highest point along [1-10] the two sides have sheared by 0.6 Å, which one defect couldn't do to a wide boundary, so that barrier may depend on the cell's width. For Y as an interstitial, or on a site beside an interstitial Mo atom, at the boundary: in this narrow cell it can travel through its periodic image, by a closed row of displaced atoms or by leaving a part of itself behind, which is no lone defect's route. Such forms, and the hops whose proposed paths do so, were set aside. ", "r²SCAN": 3.69, "PBEsol": 3.53, "RPBE": 3.38}, {"member": "Σ5 (210)[001] symmetric tilt boundary", "note": "For Y in place of Mo, with one Mo vacancy, at the boundary: its highest hop along [001] moves 3 atoms at once, by 6.9 Å in all, in a cell only 7.0 Å wide, so its barrier may depend on that width.", "r²SCAN": 2.92, "PBEsol": 2.86, "RPBE": 2.68}], "agreement": {"margin": 0.05, "all methods": {"on_each_member's_sign": {"agree": 5, "disagree": 0}, "on_each_pair's_order": {"agree": 9, "disagree": 0, "too_close_to_tell": 1}}, "PBEsol against r²SCAN": {"on_each_member's_sign": {"agree": 5, "disagree": 0}, "on_each_pair's_order": {"agree": 9, "disagree": 0, "too_close_to_tell": 1}, "mean_difference": -0.05, "mean_absolute_difference_as_percent_of_the_mean_size": 3.2, "mean_absolute_difference_in_changes_between_members_as_percent_of_their_mean_size": 24.4}, "RPBE against r²SCAN": {"on_each_member's_sign": {"agree": 5, "disagree": 0}, "on_each_pair's_order": {"agree": 9, "disagree": 0, "too_close_to_tell": 1}, "mean_difference": -0.238, "mean_absolute_difference_as_percent_of_the_mean_size": 7.1, "mean_absolute_difference_in_changes_between_members_as_percent_of_their_mean_size": 26.3}}}, {"quantity": "segregation energy of the lowest state, in eV (negative where it's bound)", "methods_and_checks": ["r²SCAN forms and saddles in the DFT code, from a learned potential's search, with the other methods as single points on those structures, scaled to their own lattices. They're at 0 K, with one defect in a small periodic cell. Each activation energy counts from the lowest state in its own cell, so a boundary that binds the mover can have a higher one than the crystal and still carry more. H, B, C, N and O were made to travel only as interstitials. This sort missed its lab check, of activation energies in metals. Differences between guests in one metal were off by 0.41 eV, or 148% of their measured size. Differences between metals' self-diffusion were off by 0.50 eV, or 54% of their measured size. Most guests' measurements are of the triple product, which includes segregation, and were compared with the route's top over the guest in the perfect crystal. The median of three of our higher-energy boundaries stood for a polycrystal. Each was taken in its easiest direction, though a real polycrystal needs the harder ones too."], "members": [{"member": "Σ3 (112)[1-10] symmetric tilt boundary", "r²SCAN": -0.2, "PBEsol": -0.15, "RPBE": -0.19}, {"member": "Σ5 (310)[001] symmetric tilt boundary", "note": "For Y as an interstitial, or on a site beside an interstitial Mo atom, at the boundary: at its highest point along [001] the two sides have sheared by 0.5 Å, which one defect couldn't do to a wide boundary, so that barrier may depend on the cell's width.", "r²SCAN": -1.09, "PBEsol": -1.02, "RPBE": -1.06}, {"member": "Σ3 (111)[1-10] symmetric tilt boundary", "r²SCAN": -1.33, "PBEsol": -1.16, "RPBE": -1.18}, {"member": "Σ9 (114)[1-10] symmetric tilt boundary", "note": "For Y in place of Mo, with one Mo vacancy, at the boundary: at its highest point along [1-10] the two sides have sheared by 0.6 Å, which one defect couldn't do to a wide boundary, so that barrier may depend on the cell's width. For Y as an interstitial, or on a site beside an interstitial Mo atom, at the boundary: in this narrow cell it can travel through its periodic image, by a closed row of displaced atoms or by leaving a part of itself behind, which is no lone defect's route. Such forms, and the hops whose proposed paths do so, were set aside. ", "r²SCAN": -2.62, "PBEsol": -2.44, "RPBE": -2.46}, {"member": "Σ5 (210)[001] symmetric tilt boundary", "note": "For Y in place of Mo, with one Mo vacancy, at the boundary: its highest hop along [001] moves 3 atoms at once, by 6.9 Å in all, in a cell only 7.0 Å wide, so its barrier may depend on that width.", "r²SCAN": -1.53, "PBEsol": -1.38, "RPBE": -1.42}], "agreement": {"margin": 0.05, "all methods": {"on_each_member's_sign": {"agree": 5, "disagree": 0}, "on_each_pair's_order": {"agree": 10, "disagree": 0}}, "PBEsol against r²SCAN": {"on_each_member's_sign": {"agree": 5, "disagree": 0}, "on_each_pair's_order": {"agree": 10, "disagree": 0}, "mean_difference": 0.124, "mean_absolute_difference_as_percent_of_the_mean_size": 9.2, "mean_absolute_difference_in_changes_between_members_as_percent_of_their_mean_size": 6.8}, "RPBE against r²SCAN": {"on_each_member's_sign": {"agree": 5, "disagree": 0}, "on_each_pair's_order": {"agree": 10, "disagree": 0}, "mean_difference": 0.092, "mean_absolute_difference_as_percent_of_the_mean_size": 6.8, "mean_absolute_difference_in_changes_between_members_as_percent_of_their_mean_size": 8.0}}}, {"quantity": "activation energy in the easiest direction less the perfect crystal's, in eV", "methods_and_checks": ["r²SCAN forms and saddles in the DFT code, from a learned potential's search, with the other methods as single points on those structures, scaled to their own lattices. They're at 0 K, with one defect in a small periodic cell. Each activation energy counts from the lowest state in its own cell, so a boundary that binds the mover can have a higher one than the crystal and still carry more. H, B, C, N and O were made to travel only as interstitials. This sort missed its lab check, of activation energies in metals. Differences between guests in one metal were off by 0.41 eV, or 148% of their measured size. Differences between metals' self-diffusion were off by 0.50 eV, or 54% of their measured size. Most guests' measurements are of the triple product, which includes segregation, and were compared with the route's top over the guest in the perfect crystal. The median of three of our higher-energy boundaries stood for a polycrystal. Each was taken in its easiest direction, though a real polycrystal needs the harder ones too."], "members": [{"member": "Σ3 (112)[1-10] symmetric tilt boundary", "r²SCAN": -0.26, "PBEsol": -0.23, "RPBE": -0.2}, {"member": "Σ5 (310)[001] symmetric tilt boundary", "note": "For Y as an interstitial, or on a site beside an interstitial Mo atom, at the boundary: at its highest point along [001] the two sides have sheared by 0.5 Å, which one defect couldn't do to a wide boundary, so that barrier may depend on the cell's width.", "r²SCAN": -1.2, "PBEsol": -1.12, "RPBE": -0.85}, {"member": "Σ3 (111)[1-10] symmetric tilt boundary", "r²SCAN": -0.88, "PBEsol": -0.6, "RPBE": -0.64}, {"member": "Σ9 (114)[1-10] symmetric tilt boundary", "note": "For Y in place of Mo, with one Mo vacancy, at the boundary: at its highest point along [1-10] the two sides have sheared by 0.6 Å, which one defect couldn't do to a wide boundary, so that barrier may depend on the cell's width. For Y as an interstitial, or on a site beside an interstitial Mo atom, at the boundary: in this narrow cell it can travel through its periodic image, by a closed row of displaced atoms or by leaving a part of itself behind, which is no lone defect's route. Such forms, and the hops whose proposed paths do so, were set aside. ", "r²SCAN": -0.43, "PBEsol": -0.46, "RPBE": -0.32}, {"member": "Σ5 (210)[001] symmetric tilt boundary", "note": "For Y in place of Mo, with one Mo vacancy, at the boundary: its highest hop along [001] moves 3 atoms at once, by 6.9 Å in all, in a cell only 7.0 Å wide, so its barrier may depend on that width.", "r²SCAN": -1.2, "PBEsol": -1.13, "RPBE": -1.02}], "agreement": {"margin": 0.05, "all methods": {"on_each_member's_sign": {"agree": 5, "disagree": 0}, "on_each_pair's_order": {"agree": 9, "disagree": 0, "too_close_to_tell": 1}}, "PBEsol against r²SCAN": {"on_each_member's_sign": {"agree": 5, "disagree": 0}, "on_each_pair's_order": {"agree": 9, "disagree": 0, "too_close_to_tell": 1}, "mean_difference": 0.086, "mean_absolute_difference_as_percent_of_the_mean_size": 12.3, "mean_absolute_difference_in_changes_between_members_as_percent_of_their_mean_size": 25.3}, "RPBE against r²SCAN": {"on_each_member's_sign": {"agree": 5, "disagree": 0}, "on_each_pair's_order": {"agree": 9, "disagree": 0, "too_close_to_tell": 1}, "mean_difference": 0.188, "mean_absolute_difference_as_percent_of_the_mean_size": 23.7, "mean_absolute_difference_in_changes_between_members_as_percent_of_their_mean_size": 26.8}}}, {"quantity": "activation energy of that mover's dilute flux in the easiest direction less the perfect crystal's, in eV (with the segregation energy counted)", "methods_and_checks": ["r²SCAN forms and saddles in the DFT code, from a learned potential's search, with the other methods as single points on those structures, scaled to their own lattices. They're at 0 K, with one defect in a small periodic cell. Each activation energy counts from the lowest state in its own cell, so a boundary that binds the mover can have a higher one than the crystal and still carry more. H, B, C, N and O were made to travel only as interstitials. This sort missed its lab check, of activation energies in metals. Differences between guests in one metal were off by 0.41 eV, or 148% of their measured size. Differences between metals' self-diffusion were off by 0.50 eV, or 54% of their measured size. Most guests' measurements are of the triple product, which includes segregation, and were compared with the route's top over the guest in the perfect crystal. The median of three of our higher-energy boundaries stood for a polycrystal. Each was taken in its easiest direction, though a real polycrystal needs the harder ones too."], "members": [{"member": "Σ3 (112)[1-10] symmetric tilt boundary", "r²SCAN": -0.46, "PBEsol": -0.38, "RPBE": -0.38}, {"member": "Σ5 (310)[001] symmetric tilt boundary", "note": "For Y as an interstitial, or on a site beside an interstitial Mo atom, at the boundary: at its highest point along [001] the two sides have sheared by 0.5 Å, which one defect couldn't do to a wide boundary, so that barrier may depend on the cell's width.", "r²SCAN": -2.29, "PBEsol": -2.14, "RPBE": -1.91}, {"member": "Σ3 (111)[1-10] symmetric tilt boundary", "r²SCAN": -2.2, "PBEsol": -1.77, "RPBE": -1.83}, {"member": "Σ9 (114)[1-10] symmetric tilt boundary", "note": "For Y in place of Mo, with one Mo vacancy, at the boundary: at its highest point along [1-10] the two sides have sheared by 0.6 Å, which one defect couldn't do to a wide boundary, so that barrier may depend on the cell's width. For Y as an interstitial, or on a site beside an interstitial Mo atom, at the boundary: in this narrow cell it can travel through its periodic image, by a closed row of displaced atoms or by leaving a part of itself behind, which is no lone defect's route. Such forms, and the hops whose proposed paths do so, were set aside. ", "r²SCAN": -3.05, "PBEsol": -2.9, "RPBE": -2.78}, {"member": "Σ5 (210)[001] symmetric tilt boundary", "note": "For Y in place of Mo, with one Mo vacancy, at the boundary: its highest hop along [001] moves 3 atoms at once, by 6.9 Å in all, in a cell only 7.0 Å wide, so its barrier may depend on that width.", "r²SCAN": -2.73, "PBEsol": -2.51, "RPBE": -2.43}], "agreement": {"margin": 0.05, "all methods": {"on_each_member's_sign": {"agree": 5, "disagree": 0}, "on_each_pair's_order": {"agree": 10, "disagree": 0}}, "PBEsol against r²SCAN": {"on_each_member's_sign": {"agree": 5, "disagree": 0}, "on_each_pair's_order": {"agree": 10, "disagree": 0}, "mean_difference": 0.206, "mean_absolute_difference_as_percent_of_the_mean_size": 9.6, "mean_absolute_difference_in_changes_between_members_as_percent_of_their_mean_size": 13.5}, "RPBE against r²SCAN": {"on_each_member's_sign": {"agree": 5, "disagree": 0}, "on_each_pair's_order": {"agree": 10, "disagree": 0}, "mean_difference": 0.28, "mean_absolute_difference_as_percent_of_the_mean_size": 13.0, "mean_absolute_difference_in_changes_between_members_as_percent_of_their_mean_size": 12.3}}}]}